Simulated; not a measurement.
{"formula": "Nb6InSi", "space_group": "Pm-3", "property": "orbital make-up of the electronic states", "method": {"name": "r²SCAN, with Löwdin's projections of the states", "program": "our DFT code", "known_error": "In our tests on 61 crystals, our DFT code and VASP agreed within 0.05 eV on a centre and 1 point on a share nine times in ten, but another choice of orbitals often changes a share by 10 to 60% of itself, and typically moves a centre by 0.1 eV, or by 0.3 for an early metal's d and 0.7 for a metal's p."}, "notes": ["Our DFT code projects the states on free atoms' orbitals, made orthogonal by Löwdin's method, and our own script averages over energy, so counts and shares are approximate.", "A shell's centre is the mean energy of the middle 80% of its filled states, over all its element's atoms, and its marks are the means around their 10% and 90% points. Its count includes its share of the bonds, so a formally empty shell has one too.", "Energies are from the Fermi level, and states are counted down to −17 eV. A shell may have gaps between its marks, so its centre is a mean and needn't be a level. Weight in a distant band can pull a mark far out, and the centre too.", "Densities of states are of both spins, and are converged to about 5%, except beside narrow peaks and in dips. Those at the Fermi level are averaged over about 0.1 eV, so beside a steep edge they take in its tail.", "The rest of the states lies in shells that aren't named, such as most elements' outer s, or in no orbital, as between the atoms. Most metals' empty p shells aren't projected on, so their neighbours' counts and shares take in part of that weight.", "These states are calculated without spin–orbit coupling, which would split In 5p."], "structure": {"cell": {"a": 5.206}, "sites": [["Nb", "6f", 0.2599, 0, 0.5], ["In", "1a", 0, 0, 0], ["Si", "1b", 0.5, 0.5, 0.5]], "relaxed_in": "r²SCAN", "starting_structure": "a guess, made by putting other elements into a structure that a learned potential had relaxed, and scaling its cell"}, "values": {"filled_shells": {"Nb 4d": {"electrons_per_atom": 4.3, "centre_eV": -1.86, "lower_mark_eV": -4.2, "upper_mark_eV": -0.3}, "In 5s": {"electrons_per_atom": 1.0, "centre_eV": -6.67, "lower_mark_eV": -7.1, "upper_mark_eV": -3.6}, "In 5p": {"electrons_per_atom": 2.3, "centre_eV": -2.63, "lower_mark_eV": -4.5, "upper_mark_eV": -0.7}, "Si 3p": {"electrons_per_atom": 2.8, "centre_eV": -3.27, "lower_mark_eV": -4.5, "upper_mark_eV": -1.1}}, "states_at_the_fermi_level_per_eV_per_atom": 1.3, "mean_states_per_eV_per_atom_in_ranges_from_the_fermi_level": {"−1.5 to 0 eV": 0.99, "−0.3 to 0 eV": 1.22, "0 to 0.3 eV": 1.11, "0 to 1.5 eV": 0.55}, "shares_at_the_fermi_level_percent": {"Nb 4d": 83, "In 5p": 5, "Si 3p": 4, "the rest": 9}, "states_at_the_fermi_level_per_eV_per_atom_of_its_element": {"Nb 4d": 1.43, "In 5s": 0.035, "In 5p": 0.48, "Si 3p": 0.37}}, "ground_state": {"method": "r²SCAN", "program": "our DFT code", "energy_above_hull_meV_per_atom": 81, "magnetic_order": "none"}, "notes_on_the_results": {"notes": ["Within 1.5 eV of the Fermi level the density of states, per eV and atom and averaged over about 0.1 eV, is highest (1.62) at −0.55 eV. It stays above half of that from −0.72 to +0.23 eV. Within 1.5 eV of the Fermi level it is lowest (0.31) at +0.45 eV."]}, "run_times": {"this_property": ["Our DFT code, r²SCAN single point with density of states (8 atoms, 7×7×7 k-mesh, 13×13×13 k-mesh for the density of states): 16 s on 4 vCPUs (AMD EPYC)."]}}